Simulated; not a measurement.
{"formula": "Fr2AgGa3F12", "space_group": "R-3m", "property": "Bader charges", "method": {"name": "r²SCAN, with Bader's analysis of the density", "program": "our DFT code", "known_error": "In our tests on over 100 crystals, our DFT code's and VASP's mean charges of an element differed by 0.01 e in the median, and by about 0.3 e at most, in perchlorates, where our DFT code's match a calculation with all the electrons."}, "notes": ["A Bader charge is not an oxidation state: in a salt it's usually smaller, and in an alloy it also counts how the atoms share the space.", "Our own script averages the atoms' charges, and gives any maximum of the density on a bond between two like atoms of a non-metal or metalloid to those atoms.", "The values leave out spin–orbit coupling.", "The remaining notes are on the crystal's structure and ground state.", "Nearly all the compounds of Fr from which the hull is built are copies of like elements' compounds, so a missing competing phase is likelier than usual.", "r²SCAN puts Cu's and Ag's filled d levels too high, so such a compound's gap is typically 1 to 2 eV too narrow, and can close."], "values": {"mean_charges_e": {"Fr": 0.96, "Ag": 0.81, "Ga": 2.21, "F": -0.78}, "mean_basin_volumes_Å3": {"Fr": 40.3, "Ag": 19.8, "Ga": 6.4, "F": 14.4}}, "structure": {"cell": {"a": 7.369, "c": 18.659}, "sites": [["Fr", "6c", 0, 0, 0.3829], ["Ag", "3a", 0, 0, 0], ["Ga", "9d", 0.5, 0, 0.5], ["F", "18h", 0.1269, 0.8731, 0.1671], ["F", "18h", 0.1678, 0.8322, 0.735]], "relaxed_in": "r²SCAN", "starting_structure": "a guess, made by putting other elements into another crystal's structure, with its cell estimated from like compounds, by learned potentials and a fit to DFT's volumes"}, "ground_state": {"method": "r²SCAN", "program": "our DFT code", "energy_above_hull_meV_per_atom": 0, "magnetic_order": "none"}, "run_times": {"this_property": ["Our DFT code, r²SCAN single point with Bader charges (18 atoms, 5×5×5 k-mesh): 32 s on 4 vCPUs (Intel Xeon)."]}}